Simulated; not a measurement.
{"material": "P2₁/m TiS₃(001) on F-43m InP(110)", "family": "junctions of semiconductors and insulators", "design": {"substrate": "InP", "film": "TiS3", "fit": 1}, "method": "One abrupt interface between two stoichiometric slabs in vacuum, at 0 K, with the film strained to the substrate. Indices are on the axes of each space group's standard setting. Each crystal was relaxed beforehand in r²SCAN+rVV10 in VASP. The learned potential PET-MAD ranked its faces and endings, and with D3 chose the arrangement, and but for magnetic metals and some other magnets set the film's thinning and inner displacements and each slab's far face, which DFT holds as they are. r²SCAN+rVV10 in our DFT code (PAW, 480 eV, dipole correction) relaxed up to 6 Å on each side of the interface, and the same atoms of each slab alone, for up to three pairs of endings. The values are those of the pair with the highest work of separation less the cost of its two cuts, which is the potential's less what the bare slabs gain in DFT. Band edges are those of the unstrained bulk crystals in HSE06, plus any spin–orbit shift from r²SCAN in VASP, lined up by the atoms' potentials in each slab's middle, and followed to the interface along any field there.", "check_against_measurements": {"summary": "The valence offsets were compared with published measurements on 103 pairs, whatever face was measured, and the conduction offsets on 40, many of them derived from measured gaps. They were 0.91 and 0.93 eV off (root mean square). Half of the valence offsets were within 0.38 eV, but 19 missed by over 1 eV, and the worst by 3.9 eV. Sorted afterwards, those with a face that is said to be made neutral by a partly filled plane, or with a warning of a field, did no better than predicting no change, and those with a gap of over 6 eV were about 1.2 eV off. The work and the dipole are unchecked. About a fifth of the library was added after this comparison: most of its magnets, ordered alloys and semimetals, every crystal of over 24 atoms, and those with Pr, Nd or a noble gas.", "properties": {"valence offset": {"bar": "missed, with a mean error in a change of 0.92 eV, against a bar of 0.35 and 1.76 for predicting no change", "least_change_taken_as_resolved": "0.95 eV"}, "conduction offset": {"bar": "missed, with a mean error in a change of 0.70 eV, against a bar of 0.35 and 1.42 for predicting no change", "least_change_taken_as_resolved": "0.95 eV"}}}, "known_limit": "Our DFT code often warns that a k-mesh, which is shifted off Γ, lacks the crystal's symmetry. For 107 bulk crystals with that warning, the HSE06 gaps were within 0.1 eV of VASP's. Its effect on the slabs is untested.", "warnings": ["Nothing tests how far the two crystals would react in time, or whether this interface could be grown. Other faces, endings or oxygen contents can give very different values."], "substrate": {"formula": "InP", "space_group": "F-43m", "lattice_lengths_A": [5.886, 5.886, 5.886], "face": "(110)", "cells_in_the_ending": 1, "outer_planes_before_relaxing": "InP, InP at 2.1 Å", "on_the_relaxed_bare_face": "each element's outermost atom lies at a depth of 0.0 Å for P and 0.7 Å for In", "hse06_gap_eV": 1.38, "r2scan_rvv10_gap_without_spin_orbit_coupling_eV": 1.06, "spin_orbit_coupling_included": true, "bare_ionisation_energy_eV": 5.62, "bare_electron_affinity_eV": 4.23}, "film": {"formula": "TiS3", "space_group": "P2_1/m", "lattice_lengths_A": [4.988, 3.403, 8.81], "face": "(001)", "cells_in_the_ending": 1, "outer_planes_before_relaxing": "S₂, Ti at 1.5 Å, S at 2.4 Å", "on_the_relaxed_bare_face": "each element's outermost atom lies at a depth of 0.0 Å for S and 1.5 Å for Ti", "note": "The lattice lengths are the unstrained crystal's, and the bare levels the strained film's.", "hse06_gap_eV": 1.09, "r2scan_rvv10_gap_without_spin_orbit_coupling_eV": 0.49, "spin_orbit_coupling_included": false, "bare_ionisation_energy_eV": 5.8, "bare_electron_affinity_eV": 4.71}, "fit": "3 cells of TiS₃(001) on 2 of InP(110), with [1-10] along [001], in 49.0 Å² and 116 atoms; the film is strained by −0.1% and −3.6% in the plane and +1.0% along its normal", "values": {"valence_offset_eV": -0.26, "conduction_offset_eV": -0.55, "work_of_separation_J_per_m2": 0.29, "shortest_distance_across_A": 3.33, "interface_dipole_eV": -0.08, "alignment": "staggered (type II), with the lower conduction edge in TiS₃ and the higher valence edge in InP"}, "standard_errors": {}, "definitions": {"valence_offset_eV": "The film's valence edge less the substrate's.", "conduction_offset_eV": "The film's conduction edge less the substrate's.", "work_of_separation_J_per_m2": "The energy to part the interface into two relaxed slabs, with the film still strained.", "shortest_distance_across_A": "The shortest distance between an atom of the substrate and one of the film.", "interface_dipole_eV": "How far joining raises the film's levels against the substrate's, from where a common vacuum level puts them."}, "search": ["the learned potential PET-MAD, with D3's dispersion, relaxed 32 placings, and has a work of separation of 0.30 J/m² for this one", "InP ends, before relaxing and in one cell of its face, in InP, InP at 2.1 Å", "TiS₃ ends, before relaxing and in one cell of its face, in S₂, Ti at 1.5 Å, S at 2.4 Å"], "other_endings": [], "bonding": "shortest distance across 3.33 Å (S–P, the film's atom first); contacts within 1.17 times their covalent radii and 0.7 Å of both atoms' shortest: none", "structure": {"cell_A": [[0.0, 5.886, 0.0], [-8.324, 0.0, 0.0], [0.0, 0.0, 61.44]], "symbols": "In P In P In P In P In P In P In P In P In P In P In P In P In P In P In P In P In P In P In P In P In P In P S S Ti S S Ti S S S S Ti S S Ti S S S S Ti S S Ti S S S S Ti S S Ti S S S S Ti S S Ti S S S S Ti S S Ti S S S S Ti S S Ti S S S S Ti S S Ti S S S S Ti S S Ti S S", "substrate_atoms": 44, "positions_from_the_learned_potential_A": [[-4.16, 5.47, 7.64], [-2.08, 4.23, 6.98], [-2.08, 2.93, 9.2], [-4.16, 1.47, 9.3], [-4.16, 5.87, 11.39], [-2.08, 4.38, 11.33], [-2.08, 2.94, 13.44], [-4.16, 1.47, 13.44], [-4.16, 0.0, 15.52], [-2.08, 4.41, 15.52], [-2.08, 2.94, 17.6], [-4.16, 1.47, 17.6], [-4.16, 0.0, 19.68], [-2.08, 4.41, 19.68], [-2.08, 2.94, 21.76], [-4.16, 1.47, 21.76], [-4.16, 5.88, 23.83], [-2.08, 4.4, 23.85], [-2.08, 2.97, 25.98], [-4.16, 1.49, 25.91], [-4.18, 5.54, 27.64], [-2.1, 4.26, 28.18], [-0.0, 5.47, 7.64], [-6.24, 4.23, 6.98], [-6.24, 2.93, 9.2], [-8.32, 1.47, 9.3], [-8.32, 5.87, 11.39], [-6.24, 4.38, 11.33], [-6.24, 2.94, 13.44], [0.0, 1.47, 13.44], [0.0, 0.0, 15.52], [-6.24, 4.41, 15.52], [-6.24, 2.94, 17.6], [0.0, 1.47, 17.6], [0.0, 0.0, 19.68], [-6.24, 4.41, 19.68], [-6.24, 2.94, 21.76], [0.0, 1.47, 21.76], [-0.0, 5.88, 23.83], [-6.24, 4.4, 23.84], [-6.24, 2.96, 25.98], [-0.01, 1.49, 25.92], [-0.01, 5.55, 27.65], [-6.26, 4.26, 28.16], [-7.33, 3.24, 54.46], [-0.61, 0.96, 54.44], [-2.59, 1.11, 52.95], [-1.2, 3.07, 52.01], [-1.2, 0.13, 51.18], [-8.13, 2.1, 50.24], [-1.8, 2.24, 48.75], [-0.61, 3.89, 48.72], [-1.16, 0.22, 45.66], [-8.29, 1.86, 45.63], [-1.95, 2.01, 44.14], [-0.57, 3.97, 43.2], [-0.57, 1.03, 42.35], [-7.5, 2.99, 41.41], [-1.16, 3.14, 39.92], [-2.76, 0.86, 39.89], [-0.52, 1.11, 36.83], [-7.66, 2.75, 36.8], [-1.32, 2.9, 35.31], [-2.71, 0.93, 34.37], [-8.26, 1.92, 33.54], [-1.33, 5.84, 32.59], [-0.5, 4.0, 31.16], [-2.14, 1.77, 31.1], [-1.78, 5.2, 54.46], [-3.38, 2.92, 54.44], [-5.36, 3.07, 52.95], [-3.97, 5.04, 52.01], [-3.97, 2.09, 51.18], [-2.58, 4.06, 50.24], [-4.57, 4.21, 48.75], [-3.39, 5.85, 48.72], [-3.93, 2.18, 45.66], [-2.74, 3.82, 45.63], [-4.73, 3.97, 44.14], [-3.34, 0.05, 43.2], [-3.34, 2.99, 42.35], [-1.95, 4.95, 41.41], [-3.94, 5.1, 39.92], [-5.53, 2.82, 39.89], [-3.3, 3.07, 36.83], [-2.11, 4.71, 36.8], [-4.1, 4.86, 35.31], [-5.49, 2.89, 34.38], [-2.71, 3.88, 33.54], [-4.1, 1.91, 32.61], [-3.31, 0.11, 31.06], [-4.88, 3.72, 31.15], [-4.56, 1.27, 54.46], [-6.16, 4.89, 54.44], [-8.14, 5.04, 52.95], [-6.75, 1.11, 52.01], [-6.75, 4.05, 51.18], [-5.36, 0.13, 50.24], [-7.35, 0.28, 48.75], [-6.16, 1.93, 48.72], [-6.71, 4.14, 45.66], [-5.52, 5.78, 45.63], [-7.5, 0.04, 44.14], [-6.11, 2.01, 43.2], [-6.12, 4.95, 42.35], [-4.73, 1.03, 41.41], [-6.71, 1.18, 39.92], [-8.31, 4.78, 39.89], [-6.07, 5.04, 36.83], [-4.88, 0.79, 36.8], [-6.87, 0.94, 35.31], [-8.26, 4.87, 34.37], [-5.49, 5.84, 33.54], [-6.86, 3.88, 32.61], [-6.06, 2.07, 31.09], [-7.72, 5.71, 31.04]], "relaxed_positions_A": [[-4.16, 5.47, 7.64], [-2.08, 4.23, 6.98], [-2.08, 2.93, 9.2], [-4.16, 1.47, 9.3], [-4.16, 5.87, 11.39], [-2.08, 4.38, 11.33], [-2.08, 2.94, 13.44], [-4.16, 1.47, 13.44], [-4.16, 0.0, 15.52], [-2.08, 4.41, 15.52], [-2.08, 2.94, 17.6], [-4.16, 1.47, 17.6], [-4.16, 0.0, 19.68], [-2.08, 4.41, 19.68], [-2.08, 2.94, 21.76], [-4.16, 1.47, 21.76], [-4.16, 5.88, 23.83], [-2.08, 4.4, 23.86], [-2.08, 2.97, 26.0], [-4.16, 1.49, 25.91], [-4.18, 5.52, 27.62], [-2.1, 4.25, 28.21], [-0.0, 5.47, 7.64], [-6.24, 4.23, 6.98], [-6.24, 2.93, 9.2], [-8.32, 1.47, 9.3], [-8.32, 5.87, 11.39], [-6.24, 4.38, 11.33], [-6.24, 2.94, 13.44], [0.0, 1.47, 13.44], [0.0, 0.0, 15.52], [-6.24, 4.41, 15.52], [-6.24, 2.94, 17.6], [0.0, 1.47, 17.6], [0.0, 0.0, 19.68], [-6.24, 4.41, 19.68], [-6.24, 2.94, 21.76], [0.0, 1.47, 21.76], [-0.0, 5.88, 23.83], [-6.24, 4.4, 23.85], [-6.24, 2.96, 25.98], [-0.01, 1.49, 25.91], [-0.02, 5.53, 27.61], [-6.26, 4.26, 28.17], [-7.33, 3.23, 54.48], [-0.61, 0.95, 54.46], [-2.59, 1.1, 52.98], [-1.2, 3.07, 52.03], [-1.2, 0.12, 51.2], [-8.13, 2.09, 50.26], [-1.8, 2.24, 48.77], [-0.61, 3.88, 48.74], [-1.16, 0.21, 45.68], [-8.29, 1.85, 45.65], [-1.95, 2.0, 44.16], [-0.56, 3.96, 43.22], [-0.57, 1.02, 42.38], [-7.5, 2.98, 41.43], [-1.16, 3.13, 39.95], [-2.76, 0.85, 39.92], [-0.52, 1.1, 36.85], [-7.66, 2.74, 36.83], [-1.32, 2.89, 35.34], [-2.71, 0.93, 34.4], [-8.26, 1.91, 33.55], [-1.33, 5.83, 32.61], [-0.5, 3.99, 31.18], [-2.13, 1.77, 31.1], [-1.78, 5.19, 54.48], [-3.38, 2.91, 54.46], [-5.36, 3.06, 52.98], [-3.97, 5.03, 52.03], [-3.97, 2.08, 51.2], [-2.58, 4.05, 50.26], [-4.57, 4.2, 48.77], [-3.39, 5.84, 48.74], [-3.93, 2.17, 45.68], [-2.74, 3.81, 45.65], [-4.73, 3.96, 44.16], [-3.34, 0.04, 43.22], [-3.34, 2.98, 42.38], [-1.95, 4.94, 41.43], [-3.94, 5.09, 39.95], [-5.53, 2.81, 39.92], [-3.3, 3.06, 36.85], [-2.11, 4.7, 36.83], [-4.1, 4.85, 35.34], [-5.48, 2.89, 34.41], [-2.71, 3.87, 33.56], [-4.1, 1.91, 32.62], [-3.31, 0.1, 31.09], [-4.89, 3.73, 31.16], [-4.56, 1.26, 54.48], [-6.16, 4.88, 54.46], [-8.14, 5.03, 52.98], [-6.75, 1.1, 52.03], [-6.75, 4.04, 51.2], [-5.36, 0.12, 50.26], [-7.34, 0.27, 48.77], [-6.16, 1.92, 48.74], [-6.71, 4.13, 45.68], [-5.52, 5.77, 45.65], [-7.5, 0.04, 44.16], [-6.11, 2.0, 43.22], [-6.12, 4.94, 42.38], [-4.73, 1.02, 41.43], [-6.71, 1.17, 39.95], [-8.31, 4.77, 39.92], [-6.07, 5.03, 36.85], [-4.88, 0.78, 36.83], [-6.87, 0.93, 35.34], [-8.26, 4.86, 34.4], [-5.49, 5.84, 33.55], [-6.86, 3.87, 32.63], [-6.06, 2.07, 31.11], [-7.72, 5.69, 31.07]], "largest_force_eV_per_A": 0.022}, "run_times": ["structure search with the learned potential PET-MAD and D3 (116 atoms): 210 s on 16 vCPUs (AMD EPYC).", "r²SCAN+rVV10 potentials and edges of a bulk crystal in our DFT code, 2 runs (2 to 8 atoms): 4 to 13 s each on 16 vCPUs (AMD EPYC, Intel Xeon).", "HSE06 band edges of a bulk crystal in our DFT code, 2 runs (2 to 8 atoms): 6 to 19 s each on 16 vCPUs (AMD EPYC, Intel Xeon).", "r²SCAN+rVV10 relaxation of a slab in our DFT code, 3 runs (44 to 116 atoms): 42 to 111 s each on 16 vCPUs (AMD EPYC, Intel Xeon).", "r²SCAN+rVV10 single point of a slab in our DFT code, 3 runs (44 to 116 atoms): 26 to 153 s each on 16 vCPUs (AMD EPYC)."]}